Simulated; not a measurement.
{"series": "Adsorption of the hydrogen halides on amorphous HfO₂ with 6.7 F per nm²", "what_changes": "the halogen", "about": "These values are gathered from the members' own records, and the series may have further members that aren't given here. A pair of members is compared in the methods that have both. The methods disagree on it if two put it in opposite orders, each by more than any stated margin, and it's otherwise too close to tell if one is within that margin. Signs are counted likewise. A percentage is null where the mean size is within the margin. Agreement between methods doesn't show that they're right.", "quantities": [{"quantity": "adsorption energy, in eV", "methods_and_checks": ["Plane-wave PAW DFT, with one adsorbate in a periodic slab's cell. A learned potential proposed the poses, r²SCAN+rVV10 relaxed the best, and the other functionals took its lowest structure, which they relaxed again on metals and left as it was elsewhere, so another form may be lower in them. Each value is for the lowest structure found in which the adsorbate stays whole, counted from the clean slab and the free adsorbate, and is negative for binding. A member that reacted in every start, or in effect in its lowest structure, is missing. Reactions weren't searched for and no barrier was calculated, so a member with no remark on a lower product may be only metastable too. Members can also differ in their cell, as each one's coverage shows, and unlike surfaces in their slab's thickness and in how fully they're ended."], "members": [{"member": "HF", "note": "0.8 per nm²; F bonded to the surface's Hf at 2.19 Å, hydrogen-bonded, with 1 Hf–F bond of the slab opened, reaching below the outermost atoms; counted from a metastable form of the clean slab; the search also met a lower product of a reaction, at -1.53 eV in r²SCAN+rVV10; its class is unchecked against measurements", "r²SCAN+rVV10": -1.16, "rev-vdW-DF2": -0.99, "RPBE-D3": -0.84, "HSE06-D3": -1.06, "ωB97M-V": -1.03}, {"member": "HCl", "note": "0.8 per nm²; Cl bonded to the surface's Hf at 2.69 Å, hydrogen-bonded, with 1 Hf–F bond of the slab opened; counted from a metastable form of the clean slab; the search also met a lower product of a reaction, at -1.43 eV in r²SCAN+rVV10; its class is unchecked against measurements", "r²SCAN+rVV10": -0.71, "rev-vdW-DF2": -0.58, "RPBE-D3": -0.5, "HSE06-D3": -0.7, "ωB97M-V": -0.56}, {"member": "HBr", "note": "0.8 per nm²; Br bonded to the surface's Hf at 2.82 Å, hydrogen-bonded, with 1 Hf–F bond of the slab opened; counted from a metastable form of the clean slab; the search also met a lower product of a reaction, at -1.50 eV in r²SCAN+rVV10; its class is unchecked against measurements", "r²SCAN+rVV10": -0.65, "rev-vdW-DF2": -0.5, "RPBE-D3": -0.45, "HSE06-D3": -0.67, "ωB97M-V": -0.47}], "agreement": {"margin": 0.05, "all methods": {"on_each_member's_sign": {"agree": 3, "disagree": 0}, "on_each_pair's_order": {"agree": 2, "disagree": 0, "too_close_to_tell": 1}}, "rev-vdW-DF2 against r²SCAN+rVV10": {"on_each_member's_sign": {"agree": 3, "disagree": 0}, "on_each_pair's_order": {"agree": 3, "disagree": 0}, "mean_difference": 0.15, "mean_absolute_difference_as_percent_of_the_mean_size": 17.9, "mean_absolute_difference_in_changes_between_members_as_percent_of_their_mean_size": 7.8}, "RPBE-D3 against r²SCAN+rVV10": {"on_each_member's_sign": {"agree": 3, "disagree": 0}, "on_each_pair's_order": {"agree": 2, "disagree": 0, "too_close_to_tell": 1}, "mean_difference": 0.243, "mean_absolute_difference_as_percent_of_the_mean_size": 29.0, "mean_absolute_difference_in_changes_between_members_as_percent_of_their_mean_size": 23.5}, "HSE06-D3 against r²SCAN+rVV10": {"on_each_member's_sign": {"agree": 3, "disagree": 0}, "on_each_pair's_order": {"agree": 2, "disagree": 0, "too_close_to_tell": 1}, "mean_difference": 0.03, "mean_absolute_difference_as_percent_of_the_mean_size": 5.2, "mean_absolute_difference_in_changes_between_members_as_percent_of_their_mean_size": 23.5}, "ωB97M-V against r²SCAN+rVV10": {"on_each_member's_sign": {"agree": 3, "disagree": 0}, "on_each_pair's_order": {"agree": 3, "disagree": 0}, "mean_difference": 0.153, "mean_absolute_difference_as_percent_of_the_mean_size": 18.3, "mean_absolute_difference_in_changes_between_members_as_percent_of_their_mean_size": 9.8}}}]}